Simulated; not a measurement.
{"title": "Ordered monolayers of R–PO(OH)₂ (R = biphenyl-4-yl) on bare Cu(100)", "method": "Plane-wave PAW DFT in VASP 6.6.1, at 0 K with no vibrations. rev-vdW-DF2 relaxed the structures, and r²SCAN+rVV10, optB88-vdW and BEEF-vdW are single points on those. The three vdW-DFs use VASP's recommended PAW datasets at 500 eV, and r²SCAN+rVV10 harder ones at 600 eV. The single points have real-space projectors, a dipole correction and on a metal a finer mesh of k-points than the relaxations. Smearing is Gaussian, of 0.15 eV on a metal and otherwise 0.03, and energies are extrapolated to none. At each density, rigid molecules with extended chains were packed from random starts, the learned potential PET-MAD-S with D3 relaxed and varied the best of those, and DFT relaxed the lowest few. The free molecule is the lowest of up to four conformers, with its chain extended. A second search on the potential began from the lowest arrangements of the heads and their protons that it had found with ethyl tails.", "known_errors": "This kind of calculation missed our marks against measured monolayers, each of which was compared at its measured density, or else at the one with the lowest energy per molecule. For 33 layers the change of work function was off by 0.5 to 0.6 eV (69 to 87%, by the functional), mostly too negative, which is about as poor as guessing one value. Only 8 of those were measured from a clean face, and there rev-vdW-DF2 was off by 0.4 eV (56%). The tilts of 22 were off by 23° (109%), mostly too large. The thicknesses of 13 were off by 18%, and the densities of 18 by 19%, both mostly too small. The energies are unchecked. A second, harder search of 55 random layers found a packing over 0.1 eV lower for 3 of them, by up to 0.3 eV (16%). It moved their changes of work function, which depend strongly on the packing, by about 0.14 eV (12%) on average, and by up to 1.6 eV. Finer k-points moved 16 layers' energies by at most 0.02 eV (0.3% on average). The layer is a perfect crystal with at most three molecules in its cell, on a flat face. So small a cell can space the heads unevenly, which overstates a layer's crowding. A real layer has disordered chains, domains and pinholes, and may rebuild the face, as thiolates do on Cu, Ag and Au by binding adatoms. The search started from the stated form of the head, with acidic protons free to move, so another form may be lower. No barrier to forming the layer, or to its falling apart, was calculated. The energies leave out the entropy that a gas loses on binding, and any solvent, so they don't by themselves say which density forms. ", "face": {"name": "bare Cu(100)", "made": "The slab was cut from the bulk crystal, with 4 atomic layers. The lowest 2 are held at the bulk's places. It keeps the lattice constants of r²SCAN+rVV10, and was relaxed again in each layer's own cell."}, "molecule": {"formula": "C₁₂H₁₁O₃P", "smiles": "OP(=O)(O)c1ccc(cc1)c1ccccc1", "R": "biphenyl-4-yl"}, "equation": "R–PO(OH)₂ → RPO₃H* + ½ H₂", "notation": "* marks what is on the face, and a negative energy is downhill from the clean face and the gas. A tilt is from the face's normal, and the thickness runs from the clean face's highest atom to each molecule's highest, both other than H, and is averaged over the cell's molecules. The change of work function is that of the vacuum level over the face, against that under the slab.", "layers": [{"molecules_per_nm²": 5.26, "area_per_molecule_Å²": 19.0, "molecules_in_the_cell": 2, "k_points": "8×6", "energy_of_the_equation_per_molecule_eV": {"rev-vdW-DF2": -1.98, "r²SCAN+rVV10": -2.42, "optB88-vdW": -2.38, "BEEF-vdW": -0.96}, "energy_per_area_in_rev-vdW-DF2_eV_per_nm²": -10.4, "change_of_work_function_eV": {"rev-vdW-DF2": -1.66, "r²SCAN+rVV10": -1.69, "optB88-vdW": -1.58, "BEEF-vdW": -1.49}, "work_function_of_the_clean_slab_eV": {"rev-vdW-DF2": 4.81, "r²SCAN+rVV10": 4.66, "optB88-vdW": 4.84, "BEEF-vdW": 4.74}, "tilt_of_each_tail_degrees": [2, 3], "thickness_Å": 11.5, "each_molecule's_bonds_to_the_face_Å": ["O–Cu 1.99, O–Cu 2.03, O–Cu 2.06, O–Cu 2.17", "O–Cu 2.13, O–Cu 2.40"], "packings_relaxed_with_the_potential": 234, "DFT's_other_packings_above_it_eV_per_molecule": [0.03, 0.15], "doubts": ["Some of these results are doubtful; see the notes after them."], "notes_on_the_results": {"doubts": ["A proton has passed between the cell's heads, which hold 0 and 2 acidic H, so the equation gives only their average form."]}}, {"molecules_per_nm²": 4.51, "area_per_molecule_Å²": 22.2, "molecules_in_the_cell": 2, "k_points": "5×7", "energy_of_the_equation_per_molecule_eV": {"rev-vdW-DF2": -2.31, "r²SCAN+rVV10": -2.69, "optB88-vdW": -2.71, "BEEF-vdW": -1.66}, "energy_per_area_in_rev-vdW-DF2_eV_per_nm²": -10.4, "change_of_work_function_eV": {"rev-vdW-DF2": -1.77, "r²SCAN+rVV10": -1.82, "optB88-vdW": -1.68, "BEEF-vdW": -1.59}, "work_function_of_the_clean_slab_eV": {"rev-vdW-DF2": 4.81, "r²SCAN+rVV10": 4.65, "optB88-vdW": 4.83, "BEEF-vdW": 4.73}, "tilt_of_each_tail_degrees": [8, 11], "thickness_Å": 11.4, "each_molecule's_bonds_to_the_face_Å": ["O–Cu 2.02, O–Cu 2.10, O–Cu 2.28", "O–Cu 1.99, O–Cu 2.17, O–Cu 2.23"], "packings_relaxed_with_the_potential": 240, "DFT's_other_packings_above_it_eV_per_molecule": [0.06, 0.11]}, {"molecules_per_nm²": 3.94, "area_per_molecule_Å²": 25.4, "molecules_in_the_cell": 2, "k_points": "6×6", "energy_of_the_equation_per_molecule_eV": {"rev-vdW-DF2": -2.46, "r²SCAN+rVV10": -2.81, "optB88-vdW": -2.85, "BEEF-vdW": -1.9}, "energy_per_area_in_rev-vdW-DF2_eV_per_nm²": -9.7, "change_of_work_function_eV": {"rev-vdW-DF2": -1.35, "r²SCAN+rVV10": -1.41, "optB88-vdW": -1.33, "BEEF-vdW": -1.18}, "work_function_of_the_clean_slab_eV": {"rev-vdW-DF2": 4.82, "r²SCAN+rVV10": 4.67, "optB88-vdW": 4.87, "BEEF-vdW": 4.74}, "tilt_of_each_tail_degrees": [30, 30], "thickness_Å": 10.4, "each_molecule's_bonds_to_the_face_Å": ["O–Cu 2.08, O–Cu 2.08, O–Cu 2.17", "O–Cu 2.08, O–Cu 2.08, O–Cu 2.17"], "packings_relaxed_with_the_potential": 234, "DFT's_other_packings_above_it_eV_per_molecule": [0.04, 0.17]}], "between_the_densities": {"molecules_per_nm²_with_the_lowest_energy_per_molecule": {"rev-vdW-DF2": 3.94, "r²SCAN+rVV10": 3.94, "optB88-vdW": 3.94, "BEEF-vdW": 3.94}, "one_density_is_within_0.05_eV_of_the_lowest_in_every_method": true, "energy_of_each_added_molecule_eV": {"from 3.94 to 4.51 per nm²": {"rev-vdW-DF2": -1.2, "r²SCAN+rVV10": -1.9, "optB88-vdW": -1.7, "BEEF-vdW": 0.0}, "from 4.51 to 5.26 per nm²": {"rev-vdW-DF2": 0.0, "r²SCAN+rVV10": -0.8, "optB88-vdW": -0.4, "BEEF-vdW": 3.3}}, "note": "An added molecule's energy is a small difference between two layers, which magnifies their errors several times."}, "structure_of_one_layer": {"molecules_per_nm²": 4.51, "cell_Å": [[-7.552, 2.518, 0.0], [-2.518, -5.035, 0.0], [0.0, 0.0, 36.0]], "atoms_Å": ["Cu -6.29 -1.26 1.00 held", "Cu -5.04 0.00 2.78 held", "Cu -3.79 1.27 4.62", "Cu -5.03 -2.52 6.47", "Cu -6.29 1.26 1.00 held", "Cu -7.55 -2.52 2.78 held", "Cu -6.28 -1.25 4.67", "Cu -4.98 -0.02 6.53", "Cu -3.78 -1.26 1.00 held", "Cu -2.52 0.00 2.78 held", "Cu -3.76 -3.76 4.63", "Cu -2.51 -2.49 6.45", "Cu -3.78 1.26 1.00 held", "Cu -5.04 -2.52 2.78 held", "Cu -3.79 -1.26 4.64", "Cu -2.51 0.02 6.33", "Cu -1.26 -1.26 1.00 held", "Cu 0.00 0.00 2.78 held", "Cu -8.82 -1.26 4.66", "Cu -7.50 -0.03 6.47", "Cu -3.78 -3.78 1.00 held", "Cu -2.52 -2.52 2.78 held", "Cu -1.24 -1.27 4.63", "Cu -0.04 0.03 6.49", "Cu -8.81 -1.26 1.00 held", "Cu -7.55 0.00 2.78 held", "Cu -6.30 1.24 4.66", "Cu -7.61 -2.55 6.40", "O -7.62 -0.09 8.57", "P -8.50 1.08 9.03", "O -8.18 2.44 8.42", "O -10.01 0.63 8.65", "C -8.48 1.20 10.82", "C -8.53 0.06 11.63", "C -8.63 0.18 13.01", "C -8.67 1.45 13.64", "C -8.57 2.58 12.80", "C -8.48 2.47 11.42", "C -8.84 1.58 15.11", "C -8.90 0.45 15.95", "C -9.09 0.59 17.32", "C -9.21 1.85 17.91", "C -9.14 2.98 17.09", "C -8.96 2.85 15.72", "H -10.70 1.38 8.74", "H -8.51 -0.94 11.18", "H -8.67 -0.73 13.60", "H -8.58 3.58 13.23", "H -8.42 3.36 10.79", "H -8.81 -0.55 15.54", "H -9.14 -0.31 17.94", "H -9.36 1.95 18.98", "H -9.24 3.98 17.52", "H -8.92 3.76 15.12", "O -6.66 -4.87 8.60", "P -6.39 -3.41 9.01", "O -5.16 -2.74 8.44", "O -7.72 -2.62 8.56", "C -6.36 -3.20 10.80", "C -7.33 -3.80 11.61", "C -7.37 -3.53 12.97", "C -6.44 -2.66 13.58", "C -5.47 -2.07 12.75", "C -5.43 -2.33 11.38", "C -6.49 -2.36 15.04", "C -5.54 -1.53 15.65", "C -5.57 -1.27 17.02", "C -6.57 -1.83 17.82", "C -7.53 -2.65 17.23", "C -7.50 -2.91 15.86", "H -7.70 -1.60 8.72", "H -8.08 -4.47 11.17", "H -8.16 -4.01 13.56", "H -4.73 -1.38 13.16", "H -4.68 -1.85 10.75", "H -4.73 -1.09 15.07", "H -4.81 -0.63 17.46", "H -6.60 -1.63 18.90", "H -8.33 -3.10 17.83", "H -8.28 -3.55 15.44"]}, "run_times": ["rev-vdW-DF2 relaxation of a molecule in VASP, with the learned potential PET-MAD-S choosing the steps, 3 runs (27 atoms): 525 to 1,001 s each on 32 vCPUs (AMD EPYC).", "single points of a molecule in VASP, in rev-vdW-DF2, optB88-vdW, BEEF-vdW (27 atoms): 571 s on 32 vCPUs (AMD EPYC).", "single points of a molecule in VASP, in r²SCAN+rVV10 (27 atoms): 366 s on 32 vCPUs (AMD EPYC).", "rev-vdW-DF2 relaxation of a molecule in VASP, with the learned potential PET-MAD-S choosing the steps (2 atoms): 160 s on 8 vCPUs (AMD EPYC).", "single points of a molecule in VASP, in rev-vdW-DF2, optB88-vdW, BEEF-vdW (2 atoms): 206 s on 8 vCPUs (AMD EPYC).", "single points of a molecule in VASP, in r²SCAN+rVV10 (2 atoms): 183 s on 8 vCPUs (AMD EPYC).", "search over packings with the learned potential PET-MAD-S and D3, 18 runs (48 to 84 atoms): 271 to 856 s each on 32 vCPUs (AMD EPYC, Intel Xeon).", "rev-vdW-DF2 relaxation in VASP, with the learned potential PET-MAD-S choosing the steps, 10 runs (76 to 84 atoms): 1,678 to 3,070 s each on 32 vCPUs (AMD EPYC, Intel Xeon).", "rev-vdW-DF2 relaxation in VASP, with the learned potential PET-MAD-S choosing the steps, 7 runs (24 to 32 atoms): 860 to 1,769 s each on 16 vCPUs (AMD EPYC, Intel Xeon).", "single points in VASP, in rev-vdW-DF2, optB88-vdW, BEEF-vdW, 3 runs (76 to 84 atoms): 2,470 to 3,239 s each on 32 vCPUs (AMD EPYC, Intel Xeon).", "single points in VASP, in r²SCAN+rVV10, 6 runs (24 to 84 atoms): 1,346 to 3,459 s each on 32 vCPUs (AMD EPYC).", "single points in VASP, in rev-vdW-DF2, with spin, 3 runs (76 to 84 atoms): 809 to 1,096 s each on 32 vCPUs (AMD EPYC, Intel Xeon).", "single points in VASP, in rev-vdW-DF2, optB88-vdW, BEEF-vdW, 3 runs (24 to 32 atoms): 1,933 to 2,821 s each on 16 vCPUs (AMD EPYC, Intel Xeon)."]}